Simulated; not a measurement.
{"title": "Ordered monolayers of R–COOH (R = 1H,1H,2H,2H-perfluorodecyl) on bare tetragonal W₂N(001), of the β-Mo₂N type, with an N-rich top layer", "method": "Plane-wave PAW DFT in VASP 6.6.1, at 0 K with no vibrations. rev-vdW-DF2 relaxed the structures, and r²SCAN+rVV10, optB88-vdW and BEEF-vdW are single points on those. The three vdW-DFs use VASP's recommended PAW datasets at 500 eV, and r²SCAN+rVV10 harder ones at 600 eV. The single points have real-space projectors, a dipole correction and on a metal a finer mesh of k-points than the relaxations. Smearing is Gaussian, of 0.15 eV on a metal and otherwise 0.03, and energies are extrapolated to none. At each density, rigid molecules with extended chains were packed from random starts, the learned potential PET-MAD-S with D3 relaxed and varied the best of those, and DFT relaxed the lowest few. The free molecule is the lowest of up to four conformers, with its chain extended. A second search on the potential began from the lowest arrangements of the heads and their protons that it had found with ethyl tails.", "known_errors": "This kind of calculation missed our marks against measured monolayers, each of which was compared at its measured density, or else at the one with the lowest energy per molecule. For 33 layers the change of work function was off by 0.5 to 0.6 eV (69 to 87%, by the functional), mostly too negative, which is about as poor as guessing one value. Only 8 of those were measured from a clean face, and there rev-vdW-DF2 was off by 0.4 eV (56%). The tilts of 22 were off by 23° (109%), mostly too large. The thicknesses of 13 were off by 18%, and the densities of 18 by 19%, both mostly too small. The energies are unchecked. A second, harder search of 55 random layers found a packing over 0.1 eV lower for 3 of them, by up to 0.3 eV (16%). It moved their changes of work function, which depend strongly on the packing, by about 0.14 eV (12%) on average, and by up to 1.6 eV. Finer k-points moved 16 layers' energies by at most 0.02 eV (0.3% on average). The layer is a perfect crystal with at most three molecules in its cell, on a flat face. So small a cell can space the heads unevenly, which overstates a layer's crowding. A real layer has disordered chains, domains and pinholes, and may rebuild the face, as thiolates do on Cu, Ag and Au by binding adatoms. The search started from the stated form of the head, with acidic protons free to move, so another form may be lower. No barrier to forming the layer, or to its falling apart, was calculated. The energies leave out the entropy that a gas loses on binding, and any solvent, so they don't by themselves say which density forms. ", "face": {"name": "bare tetragonal W₂N(001), of the β-Mo₂N type, with an N-rich top layer", "made": "The slab was cut from the bulk crystal, with 4 atomic layers. The lowest 2 are held at the bulk's places. A wide search with a learned potential then found this form, in which the second layer's N have moved up into the top one. In rev-vdW-DF2, in our DFT code and a larger cell, it's 2.9 eV per nm² lower than the relaxed cut. It keeps the lattice constants of r²SCAN+rVV10, and was relaxed again in each layer's own cell.", "caveat": "This ordered crystal is a model of the cubic phase, whose N atoms are disordered. In r²SCAN+rVV10 this slab can have weak magnetic moments, which may be an artefact of the functional. The values here are with no spin. A layer may bind the face as it was cut so much more strongly as to undo this form, which the search didn't try."}, "molecule": {"formula": "C₁₁H₅F₁₇O₂", "smiles": "OC(=O)CCC(F)(F)C(F)(F)C(F)(F)C(F)(F)C(F)(F)C(F)(F)C(F)(F)C(F)(F)F", "R": "1H,1H,2H,2H-perfluorodecyl"}, "equation": "R–COOH → RCOO* + ½ H₂", "notation": "* marks what is on the face, and a negative energy is downhill from the clean face and the gas. A tilt is from the face's normal, and the thickness runs from the clean face's highest atom to each molecule's highest, both other than H, and is averaged over the cell's molecules. The change of work function is that of the vacuum level over the face, against that under the slab.", "layers": [{"molecules_per_nm²": 3.64, "area_per_molecule_Å²": 27.5, "molecules_in_the_cell": 2, "k_points": "5×7", "energy_of_the_equation_per_molecule_eV": {"rev-vdW-DF2": -3.14, "r²SCAN+rVV10": -3.68, "optB88-vdW": -3.73, "BEEF-vdW": -3.06}, "energy_per_area_in_rev-vdW-DF2_eV_per_nm²": -11.4, "change_of_work_function_eV": {"rev-vdW-DF2": 1.14, "r²SCAN+rVV10": 1.29, "optB88-vdW": 1.2, "BEEF-vdW": 1.3}, "work_function_of_the_clean_slab_eV": {"rev-vdW-DF2": 4.02, "r²SCAN+rVV10": 3.65, "optB88-vdW": 4.02, "BEEF-vdW": 3.97}, "tilt_of_each_tail_degrees": [31, 31], "thickness_Å": 14.9, "gauche_bonds_within_the_cell's_tails": 0, "each_molecule's_bonds_to_the_face_Å": ["O–W 2.15, O–W 2.16", "O–W 2.13, O–W 2.15"], "packings_relaxed_with_the_potential": 239, "DFT's_other_packings_above_it_eV_per_molecule": [0.05, 0.05]}, {"molecules_per_nm²": 2.73, "area_per_molecule_Å²": 36.6, "molecules_in_the_cell": 1, "k_points": "7×7", "energy_of_the_equation_per_molecule_eV": {"rev-vdW-DF2": -3.12, "r²SCAN+rVV10": -3.51, "optB88-vdW": -3.63, "BEEF-vdW": -3.04}, "energy_per_area_in_rev-vdW-DF2_eV_per_nm²": -8.5, "change_of_work_function_eV": {"rev-vdW-DF2": -0.13, "r²SCAN+rVV10": -0.03, "optB88-vdW": -0.1, "BEEF-vdW": -0.02}, "work_function_of_the_clean_slab_eV": {"rev-vdW-DF2": 4.03, "r²SCAN+rVV10": 3.65, "optB88-vdW": 4.02, "BEEF-vdW": 3.98}, "tilt_of_each_tail_degrees": [49], "thickness_Å": 12.6, "gauche_bonds_within_the_cell's_tails": 0, "each_molecule's_bonds_to_the_face_Å": ["O–W 2.13, O–W 2.16"], "packings_relaxed_with_the_potential": 202, "DFT's_other_packings_above_it_eV_per_molecule": [0.0, 0.0]}, {"molecules_per_nm²": 2.18, "area_per_molecule_Å²": 45.8, "molecules_in_the_cell": 2, "k_points": "4×4", "energy_of_the_equation_per_molecule_eV": {"rev-vdW-DF2": -3.19, "r²SCAN+rVV10": -3.66, "optB88-vdW": -3.69, "BEEF-vdW": -3.01}, "energy_per_area_in_rev-vdW-DF2_eV_per_nm²": -7.0, "change_of_work_function_eV": {"rev-vdW-DF2": -0.49, "r²SCAN+rVV10": -0.41, "optB88-vdW": -0.45, "BEEF-vdW": -0.4}, "work_function_of_the_clean_slab_eV": {"rev-vdW-DF2": 4.01, "r²SCAN+rVV10": 3.65, "optB88-vdW": 4.01, "BEEF-vdW": 3.96}, "tilt_of_each_tail_degrees": [59, 60], "thickness_Å": 10.5, "gauche_bonds_within_the_cell's_tails": 1, "each_molecule's_bonds_to_the_face_Å": ["O–W 2.13, O–W 2.16", "O–W 2.12, O–W 2.17"], "packings_relaxed_with_the_potential": 240, "DFT's_other_packings_above_it_eV_per_molecule": [0.08, 0.11, 0.13]}], "between_the_densities": {"molecules_per_nm²_with_the_lowest_energy_per_molecule": {"rev-vdW-DF2": 2.18, "r²SCAN+rVV10": 3.64, "optB88-vdW": 3.64, "BEEF-vdW": 3.64}, "one_density_is_within_0.05_eV_of_the_lowest_in_every_method": false, "energy_of_each_added_molecule_eV": {"from 2.18 to 2.73 per nm²": {"rev-vdW-DF2": -2.9, "r²SCAN+rVV10": -2.9, "optB88-vdW": -3.4, "BEEF-vdW": -3.2}, "from 2.73 to 3.64 per nm²": {"rev-vdW-DF2": -3.2, "r²SCAN+rVV10": -4.2, "optB88-vdW": -4.1, "BEEF-vdW": -3.1}}, "note": "An added molecule's energy is a small difference between two layers, which magnifies their errors several times."}, "structure_of_one_layer": {"molecules_per_nm²": 3.64, "cell_Å": [[-3.026, 9.077, 0.0], [-6.051, 0.0, 0.0], [0.0, 0.0, 42.0]], "atoms_Å": ["W -6.05 3.03 1.00 held", "N -1.51 1.51 1.14 held", "W 0.00 0.00 1.29 held", "W -4.54 1.51 2.96 held", "N -3.03 0.00 3.10 held", "W -7.56 7.56 3.25 held", "W -6.08 -0.00 5.08", "W -2.99 6.04 5.17", "W -7.53 7.70 7.04", "W -4.58 7.53 6.97", "N -3.07 2.94 7.19", "N -3.00 6.18 7.27", "W -3.03 -0.00 1.00 held", "N -7.56 7.56 1.14 held", "W -6.05 6.05 1.29 held", "W -4.54 7.56 2.96 held", "N -3.03 6.05 3.10 held", "W -4.54 4.54 3.25 held", "W -6.07 6.02 5.11", "W -6.03 3.07 5.19", "W -4.43 4.56 7.05", "W -7.68 4.53 7.05", "N -6.15 -0.01 7.17", "N -6.03 3.02 7.29", "W -3.03 6.05 1.00 held", "N -4.54 4.54 1.14 held", "W -3.03 3.03 1.29 held", "W -1.51 4.54 2.96 held", "N -6.05 3.03 3.10 held", "W -1.51 1.51 3.25 held", "W -3.04 3.01 5.10", "W -3.02 -0.00 5.16", "W -1.49 1.57 6.98", "W -4.53 1.38 7.02", "N -6.08 6.03 7.21", "N -5.91 9.09 7.30", "O -7.58 10.22 9.16", "C -7.56 9.09 9.75", "O -7.57 7.94 9.18", "C -7.53 9.11 11.26", "C -8.92 9.44 11.83", "C -8.81 9.69 13.32", "F -8.05 10.83 13.54", "F -8.14 8.65 13.92", "C -10.18 9.88 14.05", "F -10.79 10.99 13.50", "F -10.96 8.80 13.75", "C -10.10 10.05 15.61", "F -9.48 8.94 16.12", "F -9.33 11.14 15.86", "C -11.48 10.20 16.35", "F -12.14 11.29 15.86", "F -12.21 9.08 16.09", "C -11.35 10.37 17.91", "F -10.77 9.24 18.43", "F -10.54 11.43 18.17", "C -12.72 10.62 18.64", "F -13.07 11.93 18.47", "F -13.69 9.84 18.09", "C -12.66 10.32 20.18", "F -12.63 8.96 20.35", "F -11.52 10.85 20.71", "C -13.86 10.86 21.00", "F -13.85 12.21 21.06", "F -13.78 10.38 22.26", "F -15.02 10.45 20.45", "H -6.82 9.89 11.58", "H -7.18 8.14 11.64", "H -9.62 8.60 11.66", "H -9.34 10.35 11.36", "O -1.90 4.49 9.18", "C -3.04 4.58 9.75", "O -4.18 4.58 9.17", "C -3.03 4.69 11.25", "C -4.42 4.88 11.86", "C -4.29 5.16 13.35", "F -3.55 6.32 13.54", "F -3.59 4.14 13.96", "C -5.66 5.34 14.08", "F -6.28 6.44 13.54", "F -6.43 4.24 13.79", "C -5.57 5.51 15.64", "F -4.95 4.41 16.15", "F -4.80 6.60 15.89", "C -6.95 5.66 16.38", "F -7.62 6.74 15.88", "F -7.68 4.53 16.12", "C -6.82 5.84 17.93", "F -6.25 4.72 18.46", "F -6.02 6.90 18.19", "C -8.20 6.09 18.66", "F -8.55 7.39 18.49", "F -9.16 5.30 18.11", "C -8.14 5.78 20.20", "F -8.11 4.43 20.38", "F -7.01 6.33 20.74", "C -9.36 6.33 21.01", "F -9.35 7.68 21.07", "F -9.29 5.85 22.27", "F -10.51 5.92 20.45", "H -2.36 5.53 11.51", "H -2.54 3.79 11.66", "H -5.04 3.99 11.72", "H -4.94 5.73 11.39"]}, "run_times": ["rev-vdW-DF2 relaxation of a molecule in VASP, with the learned potential PET-MAD-S choosing the steps, 2 runs (35 atoms): 858 to 1,319 s each on 32 vCPUs (AMD EPYC).", "single points of a molecule in VASP, in rev-vdW-DF2, optB88-vdW, BEEF-vdW (35 atoms): 770 s on 32 vCPUs (Intel Xeon).", "single points of a molecule in VASP, in r²SCAN+rVV10 (35 atoms): 726 s on 32 vCPUs (AMD EPYC).", "rev-vdW-DF2 relaxation of a molecule in VASP, with the learned potential PET-MAD-S choosing the steps (2 atoms): 160 s on 8 vCPUs (AMD EPYC).", "single points of a molecule in VASP, in rev-vdW-DF2, optB88-vdW, BEEF-vdW (2 atoms): 206 s on 8 vCPUs (AMD EPYC).", "single points of a molecule in VASP, in r²SCAN+rVV10 (2 atoms): 183 s on 8 vCPUs (AMD EPYC).", "search over packings with the learned potential PET-MAD-S and D3, 12 runs (56 to 128 atoms): 395 to 2,579 s each on 32 vCPUs (AMD EPYC, Intel Xeon).", "rev-vdW-DF2 relaxation in VASP, with the learned potential PET-MAD-S choosing the steps, 13 runs (58 to 128 atoms): 2,800 to 28,122 s each on 32 vCPUs (AMD EPYC, Intel Xeon).", "rev-vdW-DF2 relaxation in VASP, with the learned potential PET-MAD-S choosing the steps, 4 runs (24 to 36 atoms): 1,832 to 4,284 s each on 16 vCPUs (AMD EPYC).", "single points in VASP, in rev-vdW-DF2, optB88-vdW, BEEF-vdW, 6 runs (58 to 128 atoms): 2,732 to 16,975 s each on 32 vCPUs (AMD EPYC).", "single points in VASP, in r²SCAN+rVV10, 6 runs (24 to 128 atoms): 2,401 to 11,118 s each on 32 vCPUs (AMD EPYC, Intel Xeon).", "single points in VASP, in rev-vdW-DF2, with spin, 3 runs (58 to 128 atoms): 2,020 to 8,144 s each on 32 vCPUs (AMD EPYC, Intel Xeon).", "single points in VASP, in rev-vdW-DF2, optB88-vdW, BEEF-vdW, 2 runs (24 to 36 atoms): 2,429 to 5,066 s each on 16 vCPUs (AMD EPYC, Intel Xeon).", "search over packings with the learned potential PET-MAD-S and D3, 6 runs (34 to 58 atoms): 391 to 847 s each on 16 vCPUs (AMD EPYC, Intel Xeon).", "rev-vdW-DF2 relaxation in VASP, with ASE's BFGS choosing the steps (60 atoms): 18,986 s on 32 vCPUs (AMD EPYC)."]}